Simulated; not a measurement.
{"material": "amorphous Si₅₅Mg₂₅Ta₁₁Ti₉ oxide", "family": "silicate, aluminate and oxynitride glasses", "design": {"Al": 0, "Mg": 25, "Sr": 0, "La": 0, "Y": 0, "Sc": 0, "Ta": 11, "Ti": 9, "nitrogen": 0}, "nominal_atomic_percent": {"Si": 19.61, "Mg": 8.91, "Ta": 3.92, "Ti": 3.21, "O": 64.35}, "method": "One small cell of this glass, which a learned potential quenched from the melt. r²SCAN in the DFT code relaxed the atoms without spin, in a cell whose volume the potential had set, and HSE06 was run on the result. A gap lies between a cell's highest filled and lowest empty levels at Γ, so tail and defect states count. The formation energy is from the elements' crystals and O₂ and N₂ molecules, with no correction. The quench is many orders of magnitude faster than any real melt's, and the glass has no hydrogen or pores, so a deposited film may be denser or lighter. This composition may crystallise or unmix when it is really melted.", "check_against_measurements": "None of these values has been checked against measurements.", "atoms_in_the_cell": {"Mg": 7, "O": 50, "Si": 16, "Ta": 2, "Ti": 3}, "shows_crystalline_order": false, "formation_energy_ev_per_atom": -2.937, "r2scan_gap_ev": 3.152, "hse06_gap_ev": 4.429, "relaxation": {"converged": true, "steps": 11, "energy_change_ev": -0.175, "largest_force_left_ev_per_angstrom": 0.061}, "structure_from_the_learned_potential": {"cubic_cell_side_angstrom": 10.288, "positions_angstrom": {"Mg": [[9.83, 6.838, 5.956], [3.072, 0.307, 7.933], [3.608, 9.087, 4.685], [6.533, 4.293, 4.641], [2.493, 6.103, 4.569], [2.546, 4.132, 1.82], [6.445, 7.098, 6.353]], "O": [[2.252, 9.172, 3.347], [10.177, 5.161, 4.613], [0.698, 0.552, 8.855], [9.76, 4.822, 7.064], [1.936, 1.927, 1.088], [6.924, 10.04, 1.131], [0.737, 6.125, 9.615], [4.967, 7.774, 1.96], [6.875, 1.268, 5.989], [8.366, 5.17, 9.716], [5.859, 5.02, 10.123], [2.046, 8.11, 8.653], [7.727, 0.048, 8.689], [5.179, 0.341, 7.665], [9.38, 0.934, 6.563], [0.104, 3.2, 9.556], [0.904, 3.003, 5.587], [7.357, 8.344, 2.713], [3.102, 9.046, 6.596], [6.058, 2.318, 9.687], [5.394, 8.956, 10.036], [5.641, 5.174, 6.113], [0.708, 4.484, 2.144], [8.548, 3.134, 5.292], [7.119, 7.215, 0.492], [6.057, 8.911, 5.853], [3.872, 0.798, 9.86], [9.504, 8.505, 6.834], [3.595, 5.46, 2.761], [3.067, 2.533, 4.192], [4.153, 7.211, 4.453], [1.505, 8.094, 0.957], [8.486, 0.791, 3.928], [9.36, 1.012, 1.123], [3.771, 6.499, 7.446], [2.928, 1.858, 6.829], [9.948, 9.049, 2.564], [9.852, 8.561, 9.501], [6.251, 5.95, 3.314], [7.997, 6.807, 4.992], [5.733, 2.803, 3.865], [8.793, 6.058, 2.597], [4.427, 3.993, 8.232], [3.081, 4.435, 5.975], [4.681, 0.529, 4.823], [4.252, 1.283, 2.239], [3.942, 3.304, 0.503], [0.975, 6.89, 3.257], [6.883, 6.669, 8.149], [1.549, 6.912, 6.157]], "Si": [[8.368, 1.446, 5.417], [2.519, 2.863, 5.72], [9.922, 3.952, 5.689], [5.132, 3.674, 9.666], [10.276, 5.58, 2.997], [3.53, 1.695, 0.847], [0.927, 7.742, 9.781], [4.709, 6.601, 3.052], [6.249, 8.436, 1.134], [7.646, 6.892, 3.415], [5.731, 0.136, 6.116], [1.158, 8.405, 2.527], [7.01, 6.105, 9.611], [2.59, 7.63, 7.176], [4.504, 1.831, 3.77], [4.294, 5.023, 6.972]], "Ta": [[6.003, 0.357, 9.467], [9.458, 9.855, 8.027]], "Ti": [[8.518, 10.129, 2.349], [9.921, 4.833, 8.988], [0.402, 1.603, 0.07]]}}, "structure_relaxed_by_dft": {"cubic_cell_side_angstrom": 10.288, "positions_angstrom": {"Mg": [[9.862, 6.814, 5.939], [3.016, 0.283, 7.964], [3.528, 9.112, 4.673], [6.442, 4.341, 4.612], [2.511, 6.07, 4.604], [2.595, 4.367, 1.609], [6.534, 7.108, 6.404]], "O": [[2.243, 9.219, 3.278], [10.253, 5.093, 4.574], [0.684, 0.545, 8.84], [9.688, 4.88, 7.014], [1.91, 1.874, 1.028], [6.945, 10.042, 1.151], [0.74, 6.098, 9.517], [4.975, 7.873, 2.008], [6.887, 1.258, 5.957], [8.357, 5.193, 9.696], [5.874, 4.995, 10.215], [2.022, 8.139, 8.649], [7.695, 10.27, 8.673], [5.177, 0.307, 7.627], [9.376, 0.83, 6.535], [0.07, 3.204, 9.5], [0.917, 3.004, 5.754], [7.388, 8.358, 2.761], [3.071, 9.06, 6.597], [6.049, 2.292, 9.68], [5.448, 8.936, 10.025], [5.653, 5.241, 6.11], [0.764, 4.572, 2.046], [8.597, 3.086, 5.278], [7.125, 7.207, 0.553], [6.129, 8.894, 5.846], [3.884, 0.758, 9.877], [9.43, 8.418, 6.903], [3.622, 5.52, 2.735], [3.022, 2.463, 4.3], [4.102, 7.253, 4.454], [1.52, 7.974, 0.962], [8.496, 0.775, 3.9], [9.351, 1.0, 1.066], [3.772, 6.522, 7.455], [2.954, 1.884, 6.958], [9.965, 9.04, 2.498], [9.86, 8.557, 9.531], [6.244, 6.005, 3.337], [8.044, 6.782, 5.002], [5.65, 2.84, 3.872], [8.808, 6.045, 2.608], [4.504, 4.039, 8.243], [3.123, 4.435, 5.993], [4.681, 0.498, 4.81], [4.201, 1.309, 2.256], [3.917, 3.297, 0.473], [0.976, 6.909, 3.302], [6.779, 6.689, 8.231], [1.551, 6.911, 6.167]], "Si": [[8.391, 1.406, 5.398], [2.54, 2.856, 5.821], [9.932, 3.942, 5.695], [5.165, 3.659, 9.679], [0.021, 5.587, 2.978], [3.506, 1.683, 0.845], [0.919, 7.709, 9.773], [4.707, 6.676, 3.068], [6.287, 8.462, 1.178], [7.671, 6.898, 3.432], [5.759, 0.104, 6.066], [1.171, 8.388, 2.508], [6.979, 6.108, 9.666], [2.586, 7.636, 7.186], [4.453, 1.832, 3.801], [4.324, 5.061, 6.991]], "Ta": [[5.954, 0.321, 9.395], [9.42, 9.8, 8.04]], "Ti": [[8.556, 10.138, 2.315], [9.877, 4.828, 8.935], [0.385, 1.609, 0.018]]}}, "run_times": ["a learned potential's quench at 7 K/ps in LAMMPS, 4 melts to a run, 4 runs (399 to 401 atoms): 4,118 to 4,153 s each on 4 vCPUs (AMD EPYC).", "a learned potential's quench of 6 small cells in LAMMPS (82 atoms): 188 s on 4 vCPUs (AMD EPYC).", "r²SCAN relaxation, 6 runs (78 to 82 atoms): 40 to 321 s each on 16 vCPUs (AMD EPYC, Intel Xeon).", "r²SCAN single point, 6 runs (78 to 82 atoms): 5 to 63 s each on 16 vCPUs (AMD EPYC, Intel Xeon).", "HSE06 single point, 6 runs (78 to 82 atoms): 12 to 20 s each on 16 vCPUs (AMD EPYC)."]}